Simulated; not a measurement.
{"reaction": "Ru(C2H5)Cp(CO)2 + OH → Ru(C2H4)Cp(CO)2 + H2O", "what": "Abstraction in the gas: OH takes H from C.", "abbreviations": {"Cp": "cyclopentadienyl, C5H5"}, "about": "One reaction of two uncharged molecules in the gas. The first is a precursor for atomic layer or chemical vapour deposition, a fragment of one or the product of its earlier exchanges, and the other a co-reactant, etchant, by-product or radical that it may meet. Such reactions run where doses overlap, and are only analogues of those on a surface. The reaction was listed by rule, so the same pair may react faster in another way, and its molecules may never have been made. Each is taken as a monomer, though some, such as BH3 and many of Al's, dimerise. Formulas show which atoms are joined, and no multiple bonds.", "method": {"program": "PySCF 2.15.1, in Gaussian basis sets with density fitting. Elements beyond Kr have scalar-relativistic core potentials, and lighter ones no relativity.", "search": "The learned potential OrbMol-v2 searched each molecule's shapes, conformers and spins. It sought the path from random guesses with the bonds half made, and by drawing the free molecules together, and followed each saddle down on both sides. Isomers of one complex are taken to interconvert freely.", "structures": "The lowest few forms of each molecule and the lowest path's saddles were relaxed in ωB97X-D3(BJ), in def2-TZVP with def2-SVP on C and H. So were that path's intermediates, and the reactants' complex and the deepest one where the potential binds them by over 34 kJ/mol, in one whole spin. That functional also gave the harmonic vibrations (by finite differences), the dipoles, the Mayer bond orders and the Hirshfeld charges, whose free atoms are spherical, spin-restricted Hartree–Fock ones.", "energies": "Single points on those structures in def2-TZVPD, with no counterpoise correction. ωB97M-V is the main method, and each molecule has the spin that is lowest in it. Open shells are unrestricted, and so is a singlet saddle, pair's complex or molecule with a partly filled d shell, where ωB97X-D3(BJ) finds that lower. Those states were tested for stability only in that functional, from which the others start. The d⁰ molecules of Cr, Ru and Os were tested too, unless a doubt says otherwise, but are taken as open shells only where all four functionals prefer that by 8 kJ/mol or more, since exact exchange favours it. Other singlet molecules are restricted and untested. r²SCAN has no exact exchange, and usually puts barriers too low. Spin–orbit coupling is left out, but for the levels of free O, OH and halogen atoms, which are from separate first-order PBE0 runs in our DFT code.", "thermal_terms": "Ideal gases at 1 bar, of rigid rotors with unscaled harmonic vibrations, each in one conformer. The entropy of modes under about 100 cm⁻¹ is damped by Grimme's formula. All the methods share these terms.", "rates": "Transition-state theory from the free reactants over each saddle, with Eckart's tunnelling. That is in series with their meeting, as hard spheres 5 Å across, and with the products' parting, by detailed balance with such a meeting (or for a single product, with its falling apart at kT/h). They're forward rates, in the limit of high pressure, with any complex in a steady state. An error of 10 kJ/mol changes one eightfold at 300 °C. The shared entropies' error can be tenfold too, and isn't in the spread."}, "known_errors": ["Against measurements on small molecules, ωB97M-V missed three of our five marks. Its reaction enthalpies are off by 7 kJ/mol on average (8%) in 27 cases with no transition metal, which passed, and by 20 (24%) in 14 with one, which missed. Its 16 rates of abstraction are off threefold on average, which passed. Its 12 other rates are off twentyfold, and their changes between like cases by 106%, which missed. The worst are its only two of transition metals: Ti(NMe2)4 with NH3 is ten million times too slow, for no known reason, and Fe(CO)4 with H2, which changes spin, 20,000 times too fast. Its 20 activation energies are off by 7 kJ/mol (42%), which missed. In that order CCSD(T), which lacks that Ti case, is off by 6%, 16%, elevenfold, eightfold and 21%. Four more cases have no calculated rate. Nearly all the rates are of silanes and germanes, and none is of Mo, W, Ru, Rh or Ir, nor of an exchange between centres, a silylation, an addition to an oxo or a transfer of O.", "In 47 random cases with a rate, most of them small, a separate search from other random starts gave one over ten times higher in 1 (2%), by 300,000 times, and over ten times lower in 2.", "DFT refines only the potential's lowest saddle for a stage, unless that fails. "], "molecules": {"Ru(C2H5)Cp(CO)2": {"spin": "singlet", "reacting_bonds": ["C–H 1.10 Å, order 0.97"], "charges_e": ["Ru +0.33", "C -0.14"], "dipole_D": 2.94, "symmetry_number": 1}, "OH": {"spin": "doublet", "dipole_D": 1.75, "symmetry_number": 1}, "Ru(C2H4)Cp(CO)2": {"spin": "doublet", "charges_e": ["Ru +0.32"], "dipole_D": 2.75, "symmetry_number": 1}, "H2O": {"spin": "singlet", "reacting_bonds": ["O–H 0.96 Å, order 1.00"], "dipole_D": 2.05, "symmetry_number": 2}}, "reaction_enthalpy_at_298_K_kJ_mol": {"ωB97M-V": -106.8, "PW6B95-D3(BJ)": -114.6, "PBE0-D3(BJ)": -110.5, "r²SCAN-D4": -118.9, "range": "12.1 kJ/mol, 11% of their mean size", "signs": "agree"}, "of_which_zero_point_kJ_mol": -5.5, "reaction_entropy_at_298_K_J_mol_K": 17.9, "ωB97M-V_reaction_free_energy_at_1_bar_kJ_mol": {"100 °C": -113.5, "200 °C": -115.4, "300 °C": -117.6, "400 °C": -119.7}, "paths": [{"whole_spin": "doublet", "tries": 224, "path": "The lowest found. A lower one may exist.", "stages": [{"saddle_between": "the reactants' complex and the products' complex, by descents on the potential, whose saddle is like this one", "imaginary_mode_cm-1": "400i", "enthalpy_over_the_free_reactants_at_298_K_kJ_mol": {"ωB97M-V": -6.3, "PW6B95-D3(BJ)": -17.5, "PBE0-D3(BJ)": -19.4, "r²SCAN-D4": -31.7, "range": "25.4 kJ/mol, 136% of their mean size", "signs": "agree"}, "of_which_zero_point_kJ_mol": -2.7, "entropy_at_298_K_J_mol_K": -140.1, "parting": ["C–H 1.17 Å, order 0.78"], "forming": ["O–H 1.46 Å, order 0.27"], "charge_on_the_first_reactants_atoms_e": 0.09, "spin_on_them": 0.3, "structure_Å": "Ru 0.00 0.00 0.00; C 2.12 -0.08 -0.22; H 2.51 0.82 -0.73; H 2.55 -0.04 0.80; C 2.64 -1.32 -0.92; H 2.55 -2.24 -0.32; H 2.01 -1.59 -1.88; H 3.67 -1.23 -1.29; C 0.11 -1.94 1.15; H 1.06 -2.38 1.45; C -0.63 -1.00 1.92; H -0.37 -0.64 2.91; C -1.81 -0.66 1.17; H -2.60 0.02 1.49; C -1.77 -1.38 -0.05; H -2.52 -1.34 -0.84; C -0.57 -2.16 -0.08; H -0.25 -2.82 -0.89; C -0.03 0.55 -1.77; O -0.03 0.87 -2.88; C 0.21 1.76 0.60; O 0.34 2.83 0.99; O 1.28 -2.10 -3.03; H 1.34 -1.27 -3.54"}], "lowest_complexes_found": [{"what": "the reactants' complex", "enthalpy_over_the_free_reactants_at_298_K_kJ_mol": {"ωB97M-V": -11.3, "PW6B95-D3(BJ)": -12.6, "PBE0-D3(BJ)": -12.1, "r²SCAN-D4": -16.6, "range": "5.3 kJ/mol, 40% of their mean size", "signs": "agree"}, "entropy_at_298_K_J_mol_K": -117.2, "parting": ["C–H 1.10 Å, order 0.97"], "forming": ["O–H 5.06 Å, order 0.00"], "charge_on_the_first_reactants_atoms_e": 0.03, "spin_on_them": 0.04}]}], "rates": {"°C": [100, 200, 300, 400], "log10_rate_constant_cm3_per_molecule_and_s": {"ωB97M-V": [-12.9, -12.9, -12.9, -12.9], "PW6B95-D3(BJ)": [-11.3, -11.7, -11.9, -12.0], "PBE0-D3(BJ)": [-11.1, -11.5, -11.7, -11.9], "r²SCAN-D4": [-9.6, -10.2, -10.6, -10.9], "range": [3.3, 2.7, 2.3, 2.0]}, "ωB97M-V_log10_chance_per_collision": [-3.6, -3.7, -3.8, -3.8], "ωB97M-V_limited_at_300_°C_by": "a saddle", "ωB97M-V_tunnelling_factor_at_the_highest_saddle": [1.0, 1.0, 1.0, 1.0]}, "doubts": ["Some of these results are doubtful; see the notes after them."], "notes_on_the_results": {"doubts": ["Its highest saddle lies below the free reactants in electronic energy, where transition-state theory overstates the rate. No barrier was sought on the way into the complex before it."]}, "run_times": ["search over shapes, conformers and spins, with the learned potential OrbMol-v2, 4 runs (2 to 22 atoms): 9 to 219 s each on 4 vCPUs (AMD EPYC, Intel Xeon).", "ωB97X-D3(BJ) relaxations and vibrations, and single points in four functionals, in PySCF, 2 runs (21 to 22 atoms): 4,046 to 11,334 s each on 8 vCPUs (AMD EPYC, Intel Xeon).", "ωB97X-D3(BJ) relaxations and vibrations, and single points in four functionals, in PySCF, 2 runs (2 to 3 atoms): 7 to 18 s each on 4 vCPUs (AMD EPYC).", "search for a reaction's path, with the learned potential OrbMol-v2, 2 runs (24 atoms): 930 to 986 s each on 16 vCPUs (AMD EPYC).", "ωB97X-D3(BJ) saddle search and vibrations, and single points in four functionals, in PySCF (24 atoms): 3,115 s on 16 vCPUs (AMD EPYC).", "ωB97X-D3(BJ) relaxation of a complex, its vibrations, and single points in four functionals, in PySCF (24 atoms): 4,095 s on 16 vCPUs (AMD EPYC)."]}